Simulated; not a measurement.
{"formula": "La6Mg23As", "space_group": "Fm-3m", "property": "Bader charges", "method": {"name": "r²SCAN, with Bader's analysis of the density", "program": "our DFT code", "known_error": "In our tests on over 100 crystals, our DFT code's and VASP's mean charges of an element differed by 0.01 e in the median, and by about 0.3 e at most, in perchlorates, where our DFT code's match a calculation with all the electrons."}, "notes": ["Sites are numbered by element in the order of the structure's list, and are given only where an element's atoms differ by 0.05 e or more.", "A Bader charge is not an oxidation state: in a salt it's usually smaller, and in an alloy it also counts how the atoms share the space.", "Our own script averages the atoms' charges, and gives any maximum of the density on a bond between two like atoms of a non-metal or metalloid to those atoms.", "Electrons between the atoms, as in an electride, count as an atom's unless the density has a maximum there."], "values": {"mean_charges_e": {"La": 1.13, "Mg": -0.22, "As": -1.82}, "charges_of_unlike_sites_e": {"Mg1": 0.4, "Mg2": 0.02, "Mg3": 0.07, "Mg4": -0.75}, "mean_basin_volumes_Å3": {"La": 29.2, "Mg": 25.1, "As": 34.1}}, "structure": {"cell": {"a": 14.652}, "sites": [["La", "24e", 0.2935, 0, 0], ["Mg", "4a", 0, 0, 0], ["Mg", "24d", 0, 0.25, 0.25], ["Mg", "32f", 0.1226, 0.1226, 0.1226], ["Mg", "32f", 0.3272, 0.3272, 0.3272], ["As", "4b", 0.5, 0.5, 0.5]], "relaxed_in": "r²SCAN", "starting_structure": "a guess, made by putting other elements into another crystal's structure, and relaxing or resizing it with learned potentials"}, "ground_state": {"method": "r²SCAN", "program": "our DFT code", "energy_above_hull_meV_per_atom": 0, "magnetic_order": "none"}, "run_times": {"this_property": ["Our DFT code, r²SCAN single point with Bader charges (30 atoms, 5×5×5 k-mesh): 31 s on 16 vCPUs (Intel Xeon)."]}}